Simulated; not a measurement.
{"formula": "Ca2Bi2O7", "space_group": "Imma", "property": "Raman spectrum", "method": {"name": "harmonic modes at Γ, from force constants, Born charges and Raman tensors by perturbation theory in r²SCAN, with Placzek's formula for a powder's areas at 532 nm and 300 K, off resonance", "program": "The DFT code, with our own scripts for the modes, their symmetries and their areas", "known_error": "In our tests on 40 insulators, half of 110 measured Raman lines were met within 1.4%, and nine in ten within 7%; none of those crystals had an imaginary mode at Γ."}, "notes": ["Strongest means of largest area. Widths aren't calculated, and a narrow line may stand taller.", "Only a few kinds of bond are examined in naming a mode's motion, so it may also stretch others.", "Wavevectors q are in the reciprocal axes of the conventional cell. After ≡ comes the shortest equivalent one.", "The vibrations are calculated without spin–orbit coupling, which can shift them with such heavy atoms."], "caution": "Some of these results are doubtful; see the notes after them.", "structure": {"cell": {"a": 7.655, "b": 10.629, "c": 7.642}, "sites": [["Ca", "4a", 0, 0, 0], ["Ca", "4c", 0.25, 0.25, 0.25], ["Bi", "4b", 0, 0, 0.5], ["Bi", "4d", 0.25, 0.25, 0.75], ["O", "4e", 0, 0.25, 0.8531], ["O", "8h", 0, 0.0971, 0.2641], ["O", "16j", 0.2177, 0.1182, 0.5525]], "relaxed_in": "r²SCAN", "starting_structure": "a guess, made by putting other elements into another crystal's structure, and relaxing or resizing it with learned potentials"}, "values": {"lines_allowed_by_symmetry": 21, "strongest_line_cm-1": null, "strongest_line_percent_of_area": null, "strongest_line_efficiency_1e-9_per_cm_per_sr": null, "total_efficiency_1e-9_per_cm_per_sr": null, "lines": [{"frequency_cm-1": 108, "symmetry": "B3g", "area_percent_of_strongest": null, "kinetic_energy_and_motion": "O 100%"}, {"frequency_cm-1": 120, "symmetry": "B1g", "area_percent_of_strongest": null, "kinetic_energy_and_motion": "O 100%"}, {"frequency_cm-1": 159, "symmetry": "B3g", "area_percent_of_strongest": null, "kinetic_energy_and_motion": "O 100%"}, {"frequency_cm-1": 228, "symmetry": "B2g", "area_percent_of_strongest": null, "kinetic_energy_and_motion": "O 100%"}, {"frequency_cm-1": 265, "symmetry": "Ag", "area_percent_of_strongest": null, "kinetic_energy_and_motion": "O 100%"}, {"frequency_cm-1": 274, "symmetry": "B1g", "area_percent_of_strongest": null, "kinetic_energy_and_motion": "O 100%"}, {"frequency_cm-1": 291, "symmetry": "Ag", "area_percent_of_strongest": null, "kinetic_energy_and_motion": "O 100%"}, {"frequency_cm-1": 308, "symmetry": "B3g", "area_percent_of_strongest": null, "kinetic_energy_and_motion": "O 100%"}, {"frequency_cm-1": 325, "symmetry": "B2g", "area_percent_of_strongest": null, "kinetic_energy_and_motion": "O 100%"}, {"frequency_cm-1": 352, "symmetry": "B1g", "area_percent_of_strongest": null, "kinetic_energy_and_motion": "O 100%"}, {"frequency_cm-1": 397, "symmetry": "B2g", "area_percent_of_strongest": null, "kinetic_energy_and_motion": "O 100%"}, {"frequency_cm-1": 403, "symmetry": "Ag", "area_percent_of_strongest": null, "kinetic_energy_and_motion": "O 100%"}, {"frequency_cm-1": 412, "symmetry": "B3g", "area_percent_of_strongest": null, "kinetic_energy_and_motion": "O 100%"}, {"frequency_cm-1": 414, "symmetry": "Ag", "area_percent_of_strongest": null, "kinetic_energy_and_motion": "O 100%"}, {"frequency_cm-1": 519, "symmetry": "B3g", "area_percent_of_strongest": null, "kinetic_energy_and_motion": "O 100%; stretches Bi–O"}, {"frequency_cm-1": 530, "symmetry": "B1g", "area_percent_of_strongest": null, "kinetic_energy_and_motion": "O 100%; stretches Bi–O"}, {"frequency_cm-1": 536, "symmetry": "B2g", "area_percent_of_strongest": null, "kinetic_energy_and_motion": "O 100%; stretches Bi–O"}, {"frequency_cm-1": 550, "symmetry": "Ag", "area_percent_of_strongest": null, "kinetic_energy_and_motion": "O 100%; stretches Bi–O"}, {"frequency_cm-1": 684, "symmetry": "B3g", "area_percent_of_strongest": null, "kinetic_energy_and_motion": "O 100%; stretches Bi–O"}, {"frequency_cm-1": 707, "symmetry": "Ag", "area_percent_of_strongest": null, "kinetic_energy_and_motion": "O 100%; stretches Bi–O"}, {"frequency_cm-1": 741, "symmetry": "B2g", "area_percent_of_strongest": null, "kinetic_energy_and_motion": "O 100%; stretches Bi–O"}], "optical_modes_by_where_symmetry_allows_them": {"Raman": "6Ag + 4B1g + 5B2g + 6B3g", "infrared": "13B1u + 11B2u + 10B3u", "neither Raman nor infrared": "8Au"}, "mean_electronic_permittivity": 4.84}, "ground_state": {"method": "r²SCAN", "program": "dft", "energy_above_hull_meV_per_atom": 0, "magnetic_order": "none"}, "notes_on_the_results": {"notes": ["By the unsettled areas, the line of largest area, at 550 cm⁻¹ and of symmetry Ag, has an efficiency of 2142 × 10⁻⁹ per cm and steradian, and 57% of the area of all the lines. Together, they have 3727 × 10⁻⁹ per cm and steradian.", "No strongest line or area counts as a value, since the structure is unstable as calculated.", "In the vibration at 550 cm⁻¹, with the largest move of an atom taken as 0.1 Å, the first-order changes of length include 0.00 to +0.10 Å for Bi–O (2.07 to 2.13 Å long, and changing most at 2.08) and −0.07 to 0.00 Å for Ca–O (2.27 to 2.71 Å long, and changing most at 2.27).", "For the three strongest lines by the unsettled areas, the sites with at least 15% of the kinetic energy are: O2 (91%) in the Ag line at 550 cm⁻¹; O3 (66%) and O1 (28%) in the Ag line at 414 cm⁻¹; O3 (97%) in the Ag line at 707 cm⁻¹. An element's sites are numbered in the structure's order.", "With a least direct gap of only 1.12 eV in r²SCAN, the Raman strengths are rough, and in our test a gap of 1.2 eV gave ZnO the wrong strongest line. They grow fast as a gap narrows, so any error in the gap shows in them, and a laser of 2.33 eV that is near the real gap, or above it, gives other strengths, by resonance.", "An imaginary frequency means that in r²SCAN the crystal would distort along that vibration. Moving the atoms along the vibration at 75i cm⁻¹ would lower the space group to Ima2.", "An imaginary mode, B2u at 75i cm⁻¹, isn't Raman-active, and so isn't among the lines.", "Its harmonic spectrum, by frozen waves, has a mode of 102i cm⁻¹ at the zone-boundary point q = (0, 0, 1) ≡ (0, 1, 0), so the crystal may distort at 0 K, and all of this is for the undistorted structure.", "The remaining notes are on the crystal's structure and ground state.", "At its size, the gap in r²SCAN is typically 20 to 40% too narrow, by our tests, and can be under half the real one."]}, "run_times": {"this_property": ["r²SCAN DFPT Γ-point phonons, permittivity and Born charges with their ground state (22 atoms, 4×4×4 k-mesh, further k-points of its own for the field's response): 3.3 min on 16 vCPUs (AMD EPYC).", "r²SCAN DFPT Raman tensors and χ⁽²⁾ with their ground state (22 atoms, 3×3×3 k-mesh, 6×6×6 k-mesh for the density and further k-points of its own for the field's response): 8.6 min on 16 vCPUs (AMD EPYC).", "Together these used 3.2 vCPU-hours."]}}